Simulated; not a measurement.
{"material": "I4₁md TaP(001) on Pnma Ca₂SiO₄(100)", "family": "metals on semiconductors and insulators", "design": {"substrate": "Ca2SiO4", "film": "TaP", "fit": 1}, "method": "One abrupt interface between two stoichiometric slabs in vacuum, at 0 K, with the film strained to the substrate. The bulk runs that line the slabs up are on that build too, but HSE06's edges are from an earlier one, and keep the places that they have there against the middle of r²SCAN+rVV10's gap. Indices are on the axes of each space group's standard setting. Each crystal was relaxed beforehand in r²SCAN+rVV10 in VASP. The learned potential PET-MAD ranked its faces and endings, and with D3 chose the arrangement, and but for magnetic metals and some other magnets set the film's thinning and inner displacements and each slab's far face, which DFT holds as they are. On earlier builds of our DFT code (PAW, 480 eV, dipole correction), r²SCAN+rVV10 first relaxed up to 6 Å on each side of the interface, and the same atoms of each slab alone, for up to three pairs of endings. The reported pair is the one that then had the highest work of separation less the cost of its two cuts, which is the potential's less what the bare slabs gain in DFT. The (001) of TaP is cut with its metal outermost. Wherever its bare slab's outer plane isn't yet wholly of P, the method starts that slab again with its outer bilayer slid and turned over, so that each Ta lies over an atom of P in the next bilayer, and each P over one of Ta. The film is then joined to the substrate again. PET-MAD, with D3, tries 48 placings of the two relaxed slabs as rigid bodies, and r²SCAN+rVV10 relaxes the best. That cell ends 0.64 J/m² below the first, so it's reported, and its positions from the learned potential are that placing's. In the reported joined cell, TaP's outer plane is wholly of P. The other bare slab is the search's own, and may not be its lowest. Band edges are those of the unstrained bulk crystals in HSE06, plus any spin–orbit shift, lined up by the atoms' potentials in each slab's middle, and followed to the interface along any field there.", "check_against_measurements": {"summary": "The barriers were compared with published measurements on 249 pairs, whatever face was measured and with a pair's two barriers related by its measured gap, and were 0.45 eV off for electrons and 0.53 for holes (root mean square), with the largest misses on wide gaps. Their differences between two substrates under one metal beat predicting none, though for electrons only narrowly without the gaps of over 5 eV, but those between two metals on one substrate didn't: they were 0.44 eV off against 0.38, though 70% of those measured at 0.2 eV or more had the right sign. The works were compared with those of 62 pairs, mostly from liquid drops on ceramics or glass and then raised by 28% (the median by which the solid metals' calculated surface energies exceed their liquids' measured surface tensions), and were 0.76 J/m² too high on average, most of all on nitrides, SiC and diamond, and their differences were worse than predicting none (1.04 against 0.54 J/m²). The dipole is unchecked. Where two metals' barriers were calculated to differ by 0.65 eV or more, the measured difference was typically a third of that, so a ranking of metals is the calculation's, and may not hold in real contacts. The 25 electron barriers that were calculated at 0.6 eV or less, with 1.5 eV or more for holes, were 0.5 eV too low on average. About a fifth of the library was added after this comparison: most of its magnets, ordered alloys and semimetals, every crystal of over 24 atoms, and those with Pr, Nd or a noble gas. Eleven electron barriers with those metals, seven of them Cr's, were then 0.77 eV off, or 0.43 without Cr on BN, which was 2.2 eV too low. Three more were stopped unfinished.", "properties": {"electron barrier": {"bar": "missed, with an error in a change of substrate of 0.63 eV, against a bar of 0.40 and 1.31 for predicting no change", "least_change_taken_as_resolved": "0.65 eV"}, "hole barrier": {"bar": "missed, with an error in a change of substrate of 0.80 eV, against a bar of 0.40 and 1.71 for predicting no change", "least_change_taken_as_resolved": "0.8 eV"}}, "failed": {"a barrier's change between two metals on one substrate": "an error of 0.44 eV, against a bar of 0.40 and 0.38 for predicting no change", "work of separation": "an error in a change of 1.04 J/m², against a bar of 0.45 and 0.54 for predicting no change"}}, "known_limit": "Against measurements of liquid metals on crystals with a gap, this method's works of separation did worse than predicting no change. They are those of ideal, clean faces, and can be many times the measured ones, above all on diamond, SiC and nitrides.", "warnings": ["Only those faces of Ca₂SiO₄ that have small cells were tried, so it may have one of lower energy.", "Nothing tests how far the two crystals would react in time, or whether this interface could be grown. Other faces, endings or oxygen contents can give very different values."], "caution": "Some of these results are doubtful; see the notes after them.", "substrate": {"formula": "Ca2SiO4", "space_group": "Pnma", "lattice_lengths_A": [11.174, 6.745, 5.072], "face": "(100)", "cells_in_the_ending": 1, "outer_planes_before_relaxing": "Ca, O₂ at 0.6 Å, SiO at 1.4 Å, O at 2.0 Å", "on_the_relaxed_bare_face": "each element's outermost atom lies at a depth of 0.0 Å for Ca, 0.3 Å for O and 1.0 Å for Si", "hse06_gap_eV": 5.93, "r2scan_rvv10_gap_without_spin_orbit_coupling_eV": 4.7, "spin_orbit_coupling_included": false, "bare_ionisation_energy_eV": 5.45, "bare_electron_affinity_eV": -0.48}, "film": {"formula": "TaP", "space_group": "I4_1md", "lattice_lengths_A": [3.318, 3.318, 11.35], "face": "(001)", "cells_in_the_ending": 1, "outer_planes_before_relaxing": "Ta, P at 0.9 Å, Ta at 2.8 Å", "on_the_relaxed_bare_face": "each element's outermost atom lies at a depth of 0.0 Å for P and 0.9 Å for Ta", "note": "The lattice lengths are the unstrained crystal's, and the bare levels the strained film's.", "bare_work_function_eV": 4.48}, "fit": "6 cells of TaP(001) on 2 of Ca₂SiO₄(100), with [010] along [010], in 68.4 Å² and 172 atoms; the film is strained by +1.9% and +1.7% in the plane and −1.4% along its normal", "values": {"electron_barrier_eV": 4.24, "hole_barrier_eV": 1.69, "work_of_separation_J_per_m2": 0.43, "shortest_distance_across_A": 3.03, "interface_dipole_eV": 0.72}, "standard_errors": {}, "definitions": {"electron_barrier_eV": "The substrate's conduction edge less the Fermi level.", "hole_barrier_eV": "The Fermi level less the substrate's valence edge.", "work_of_separation_J_per_m2": "The energy to part the interface into two relaxed slabs, with the film still strained.", "shortest_distance_across_A": "The shortest distance between an atom of the substrate and one of the film.", "interface_dipole_eV": "How far joining raises the film's levels against the substrate's, from where a common vacuum level puts them."}, "search": ["the learned potential PET-MAD, with D3's dispersion, relaxed 32 placings, and has a work of separation of 1.72 J/m² for the first joined cell, against its own bare slabs", "Ca₂SiO₄ ends, before relaxing and in one cell of its face, in Ca, O₂ at 0.6 Å, SiO at 1.4 Å, O at 2.0 Å", "TaP ends, before relaxing and in one cell of its face, in Ta, P at 0.9 Å, Ta at 2.8 Å"], "other_endings": [], "bonding": "shortest distance across 3.03 Å (P–O, the film's atom first); contacts within 1.17 times their covalent radii and 0.7 Å of both atoms' shortest: P–Ca 2.9 per nm² at 3.08–3.10 Å, Ta–Ca 1.5 per nm² at 3.45 Å", "structure": {"cell_A": [[0.0, 6.745, 0.0], [-10.145, 0.0, 0.0], [0.0, 0.0, 50.4]], "symbols": "Ca O O Si O O Ca Ca O O Si O O Ca Ca O O Si O O Ca Ca O O Si O O Ca Ca O O Si O O Ca Ca O O Si O O Ca Ca O O Si O O Ca Ca O O Si O O Ca Ca O O Si O O Ca Ca O O Si O O Ca Ca O O Si O O Ca Ca O O Si O O Ca Ca O O Si O O Ca Ca O O Si O O Ca Ca O O Si O O Ca Ca O O Si O O Ca P Ta P Ta P Ta P Ta P Ta P Ta P Ta P Ta P Ta P Ta P Ta P Ta P Ta P Ta P Ta P Ta P Ta P Ta P Ta P Ta P Ta P Ta P Ta P Ta P Ta P Ta P Ta P Ta P Ta P Ta", "substrate_atoms": 112, "positions_from_the_learned_potential_A": [[-2.78, 5.06, 7.49], [-3.54, 0.31, 7.85], [-3.54, 3.06, 7.85], [-2.96, 1.69, 8.55], [-1.37, 1.69, 8.75], [-1.48, 5.06, 9.18], [-5.13, 3.32, 9.62], [-5.13, 0.05, 9.62], [-3.66, 1.69, 10.06], [-3.8, 5.06, 10.58], [-2.18, 5.06, 10.71], [-1.53, 6.36, 11.44], [-1.53, 3.75, 11.44], [-2.5, 1.69, 12.01], [-5.02, 5.06, 12.71], [-4.04, 0.37, 13.34], [-4.04, 3.0, 13.34], [-4.71, 1.69, 14.08], [-1.26, 1.69, 14.12], [-1.03, 5.06, 14.72], [-2.54, 3.37, 15.16], [-2.54, 0.0, 15.16], [-4.05, 1.69, 15.6], [-3.81, 5.06, 16.2], [-0.37, 5.06, 16.24], [-1.03, 6.37, 16.98], [-1.03, 3.74, 16.98], [-0.05, 1.69, 17.61], [-2.59, 5.06, 18.29], [-3.56, 0.37, 18.92], [-3.56, 3.0, 18.92], [-2.9, 1.69, 19.66], [-1.28, 1.69, 19.71], [-1.51, 5.06, 20.31], [-5.07, 3.37, 20.75], [-5.07, 0.0, 20.75], [-3.56, 1.69, 21.18], [-3.8, 5.06, 21.78], [-2.17, 5.06, 21.83], [-1.51, 6.37, 22.57], [-1.51, 3.74, 22.57], [-2.48, 1.69, 23.2], [-5.04, 5.06, 23.89], [-4.07, 0.38, 24.47], [-4.07, 2.99, 24.47], [-4.72, 1.69, 25.21], [-1.26, 1.69, 25.34], [-1.12, 5.06, 25.85], [-2.59, 3.43, 26.29], [-2.59, 6.69, 26.29], [-4.01, 1.69, 26.73], [-3.9, 5.06, 27.17], [-0.42, 5.06, 27.36], [-1.0, 6.43, 28.06], [-1.0, 3.68, 28.06], [-0.24, 1.69, 28.4], [-7.85, 5.06, 7.49], [-8.62, 0.31, 7.85], [-8.61, 3.06, 7.85], [-8.04, 1.69, 8.55], [-6.44, 1.69, 8.75], [-6.55, 5.06, 9.18], [-0.06, 3.32, 9.62], [-0.06, 0.05, 9.62], [-8.74, 1.69, 10.06], [-8.87, 5.06, 10.58], [-7.25, 5.06, 10.71], [-6.6, 6.36, 11.44], [-6.6, 3.75, 11.44], [-7.57, 1.69, 12.01], [-10.09, 5.06, 12.71], [-9.12, 0.37, 13.34], [-9.12, 3.0, 13.34], [-9.78, 1.69, 14.08], [-6.33, 1.69, 14.12], [-6.1, 5.06, 14.72], [-7.61, 3.37, 15.16], [-7.61, 0.0, 15.16], [-9.12, 1.69, 15.6], [-8.88, 5.06, 16.2], [-5.44, 5.06, 16.24], [-6.1, 6.37, 16.98], [-6.1, 3.74, 16.98], [-5.13, 1.69, 17.61], [-7.66, 5.06, 18.29], [-8.64, 0.37, 18.92], [-8.64, 3.0, 18.92], [-7.97, 1.69, 19.66], [-6.35, 1.69, 19.71], [-6.58, 5.06, 20.31], [0.0, 3.37, 20.75], [0.0, 0.0, 20.75], [-8.63, 1.69, 21.18], [-8.87, 5.06, 21.78], [-7.24, 5.06, 21.83], [-6.58, 6.37, 22.57], [-6.58, 3.74, 22.57], [-7.56, 1.69, 23.2], [-10.11, 5.06, 23.89], [-9.14, 0.38, 24.47], [-9.14, 2.99, 24.47], [-9.79, 1.69, 25.21], [-6.33, 1.69, 25.34], [-6.2, 5.06, 25.85], [-7.66, 3.43, 26.29], [-7.66, 6.69, 26.29], [-9.08, 1.69, 26.73], [-8.97, 5.06, 27.17], [-5.5, 5.06, 27.36], [-6.07, 6.43, 28.06], [-6.08, 3.68, 28.06], [-5.32, 1.69, 28.4], [-8.8, 1.65, 42.91], [-0.34, 6.71, 42.04], [-8.8, 6.72, 40.1], [-0.35, 1.66, 39.16], [-0.35, 6.72, 37.3], [-8.81, 1.66, 36.38], [-0.36, 1.66, 34.53], [-8.81, 6.72, 33.67], [-8.81, 6.72, 30.97], [-0.36, 5.03, 31.87], [-5.42, 1.65, 42.91], [-7.11, 6.71, 42.04], [-5.42, 6.72, 40.1], [-7.11, 1.66, 39.16], [-7.12, 6.72, 37.3], [-5.43, 1.66, 36.38], [-7.12, 1.66, 34.53], [-5.43, 6.72, 33.67], [-5.43, 3.35, 30.97], [-3.74, 5.03, 31.87], [-2.04, 1.65, 42.91], [-3.73, 6.71, 42.04], [-2.04, 6.72, 40.1], [-3.73, 1.66, 39.16], [-3.74, 6.72, 37.3], [-2.05, 1.66, 36.38], [-3.74, 1.66, 34.53], [-2.05, 6.72, 33.67], [-5.43, 6.72, 30.97], [-3.74, 1.66, 31.87], [-8.8, 5.02, 42.91], [-0.34, 3.34, 42.04], [-8.8, 3.34, 40.1], [-0.35, 5.03, 39.16], [-0.35, 3.35, 37.3], [-8.81, 5.03, 36.38], [-0.36, 5.03, 34.53], [-8.81, 3.35, 33.67], [-2.05, 6.72, 30.97], [-0.36, 1.66, 31.87], [-5.42, 5.02, 42.91], [-7.11, 3.34, 42.04], [-5.42, 3.34, 40.1], [-7.11, 5.03, 39.16], [-7.12, 3.35, 37.3], [-5.43, 5.03, 36.38], [-7.12, 5.03, 34.53], [-5.43, 3.35, 33.67], [-2.05, 3.35, 30.97], [-7.12, 1.66, 31.87], [-2.04, 5.02, 42.91], [-3.73, 3.34, 42.04], [-2.04, 3.34, 40.1], [-3.73, 5.03, 39.16], [-3.74, 3.35, 37.3], [-2.05, 5.03, 36.38], [-3.74, 5.03, 34.53], [-2.05, 3.35, 33.67], [-8.81, 3.35, 30.97], [-7.12, 5.03, 31.87]], "relaxed_positions_A": [[-2.78, 5.06, 7.49], [-3.54, 0.31, 7.85], [-3.54, 3.06, 7.85], [-2.96, 1.69, 8.55], [-1.37, 1.69, 8.75], [-1.48, 5.06, 9.18], [-5.13, 3.32, 9.62], [-5.13, 0.05, 9.62], [-3.66, 1.69, 10.06], [-3.8, 5.06, 10.58], [-2.18, 5.06, 10.71], [-1.53, 6.36, 11.44], [-1.53, 3.75, 11.44], [-2.5, 1.69, 12.01], [-5.02, 5.06, 12.71], [-4.04, 0.37, 13.34], [-4.04, 3.0, 13.34], [-4.71, 1.69, 14.08], [-1.26, 1.69, 14.12], [-1.03, 5.06, 14.72], [-2.54, 3.37, 15.16], [-2.54, 0.0, 15.16], [-4.05, 1.69, 15.6], [-3.81, 5.06, 16.2], [-0.37, 5.06, 16.24], [-1.03, 6.37, 16.98], [-1.03, 3.74, 16.98], [-0.05, 1.69, 17.61], [-2.59, 5.06, 18.29], [-3.56, 0.37, 18.92], [-3.56, 3.0, 18.92], [-2.9, 1.69, 19.66], [-1.28, 1.69, 19.71], [-1.51, 5.06, 20.31], [-5.07, 3.37, 20.75], [-5.07, 0.0, 20.75], [-3.56, 1.69, 21.18], [-3.8, 5.06, 21.78], [-2.17, 5.06, 21.83], [-1.51, 6.37, 22.57], [-1.51, 3.74, 22.57], [-2.48, 1.69, 23.2], [-5.03, 5.06, 23.88], [-4.06, 0.38, 24.48], [-4.06, 3.0, 24.48], [-4.71, 1.69, 25.21], [-1.26, 1.69, 25.33], [-1.12, 5.06, 25.86], [-2.58, 3.42, 26.31], [-2.58, 6.7, 26.31], [-4.0, 1.69, 26.73], [-3.89, 5.06, 27.2], [-0.41, 5.06, 27.36], [-0.99, 6.43, 28.07], [-0.99, 3.69, 28.07], [-0.2, 1.69, 28.46], [-7.85, 5.06, 7.49], [-8.62, 0.31, 7.85], [-8.61, 3.06, 7.85], [-8.04, 1.69, 8.55], [-6.44, 1.69, 8.75], [-6.55, 5.06, 9.18], [-0.06, 3.32, 9.62], [-0.06, 0.05, 9.62], [-8.74, 1.69, 10.06], [-8.87, 5.06, 10.58], [-7.25, 5.06, 10.71], [-6.6, 6.36, 11.44], [-6.6, 3.75, 11.44], [-7.57, 1.69, 12.01], [-10.09, 5.06, 12.71], [-9.12, 0.37, 13.34], [-9.12, 3.0, 13.34], [-9.78, 1.69, 14.08], [-6.33, 1.69, 14.12], [-6.1, 5.06, 14.72], [-7.61, 3.37, 15.16], [-7.61, 0.0, 15.16], [-9.12, 1.69, 15.6], [-8.88, 5.06, 16.2], [-5.44, 5.06, 16.24], [-6.1, 6.37, 16.98], [-6.1, 3.74, 16.98], [-5.13, 1.69, 17.61], [-7.66, 5.06, 18.29], [-8.64, 0.37, 18.92], [-8.64, 3.0, 18.92], [-7.97, 1.69, 19.66], [-6.35, 1.69, 19.71], [-6.58, 5.06, 20.31], [0.0, 3.37, 20.75], [0.0, 0.0, 20.75], [-8.63, 1.69, 21.18], [-8.87, 5.06, 21.78], [-7.24, 5.06, 21.83], [-6.58, 6.37, 22.57], [-6.58, 3.74, 22.57], [-7.56, 1.69, 23.2], [-10.11, 5.06, 23.89], [-9.14, 0.38, 24.47], [-9.14, 2.99, 24.47], [-9.79, 1.69, 25.21], [-6.33, 1.69, 25.34], [-6.18, 5.06, 25.84], [-7.66, 3.42, 26.29], [-7.66, 6.69, 26.29], [-9.08, 1.69, 26.72], [-8.95, 5.06, 27.18], [-5.49, 5.06, 27.35], [-6.09, 6.42, 28.05], [-6.09, 3.69, 28.05], [-5.32, 1.69, 28.41], [-8.8, 1.65, 42.91], [-0.34, 6.71, 42.04], [-8.8, 6.72, 40.1], [-0.34, 1.66, 39.17], [-0.35, 6.72, 37.3], [-8.81, 1.66, 36.38], [-0.35, 1.66, 34.53], [-8.8, 6.71, 33.66], [-8.82, 6.73, 30.94], [-0.36, 5.03, 31.84], [-5.42, 1.65, 42.91], [-7.1, 6.71, 42.04], [-5.42, 6.72, 40.1], [-7.11, 1.66, 39.17], [-7.11, 6.72, 37.3], [-5.43, 1.66, 36.38], [-7.12, 1.66, 34.53], [-5.43, 6.72, 33.67], [-5.42, 3.35, 31.0], [-3.71, 5.03, 31.85], [-2.04, 1.65, 42.91], [-3.72, 6.71, 42.04], [-2.04, 6.72, 40.1], [-3.73, 1.66, 39.17], [-3.73, 6.72, 37.3], [-2.04, 1.66, 36.38], [-3.73, 1.66, 34.53], [-2.04, 6.71, 33.67], [-5.42, 6.71, 30.99], [-3.72, 1.66, 31.88], [-8.8, 5.02, 42.91], [-0.34, 3.34, 42.04], [-8.8, 3.34, 40.1], [-0.34, 5.03, 39.17], [-0.35, 3.35, 37.3], [-8.81, 5.03, 36.38], [-0.35, 5.03, 34.53], [-8.8, 3.35, 33.66], [-2.03, 6.73, 30.95], [-0.37, 1.66, 31.9], [-5.42, 5.02, 42.91], [-7.1, 3.34, 42.04], [-5.42, 3.34, 40.1], [-7.11, 5.03, 39.17], [-7.11, 3.35, 37.3], [-5.43, 5.03, 36.38], [-7.11, 5.03, 34.53], [-5.43, 3.35, 33.67], [-2.03, 3.34, 30.95], [-7.12, 1.66, 31.88], [-2.04, 5.02, 42.91], [-3.72, 3.34, 42.04], [-2.04, 3.34, 40.1], [-3.73, 5.03, 39.17], [-3.73, 3.35, 37.3], [-2.04, 5.03, 36.38], [-3.74, 5.03, 34.53], [-2.04, 3.35, 33.67], [-8.82, 3.33, 30.94], [-7.13, 5.03, 31.84]], "largest_force_eV_per_A": 0.029}, "notes_on_the_results": {"warnings": ["TaP has few states at its Fermi level, which its faces, strain or doping can therefore move, and it's calculated without spin–orbit coupling.", "The joined cell has rearranged, moving an atom of Ta in TaP by 2.0 Å, and another search could end elsewhere.", "Alone, the slab of TaP has rearranged, moving an atom of Ta by 2.0 Å, much as in the joined cell. Its bare levels are that slab's, and the work is measured against it.", "The new slab is one more start, and not a search of the face's reconstructions, and the second joined cell is one more placing. A lower joined cell would have a higher work, and could have another line-up and dipole. The comparison with measurements had each search's own bare slabs and joined cell, so it doesn't test a work that is found this way."]}, "run_times": ["structure search with the learned potential PET-MAD and D3 (172 atoms): 355 s on 16 vCPUs (AMD EPYC).", "r²SCAN+rVV10 potentials and edges of a bulk crystal in our DFT code (28 atoms): 15 s on 16 vCPUs (AMD EPYC).", "HSE06 band edges of a bulk crystal in our DFT code (28 atoms): 21 s on 60 vCPUs (AMD EPYC).", "r²SCAN+rVV10 relaxation of a slab in our DFT code, 3 runs (60 to 172 atoms): 151 to 1,496 s each on 16 vCPUs (Intel Xeon).", "r²SCAN+rVV10 single point of a slab in our DFT code, 2 runs (112 to 172 atoms): 95 to 492 s each on 60 vCPUs (AMD EPYC).", "r²SCAN+rVV10 single point of a slab in our DFT code (60 atoms): 166 s on 16 vCPUs (Intel Xeon).", "r²SCAN+rVV10 single point of a slab in our DFT code, 2 runs (172 atoms): 451 to 623 s each on 60 vCPUs (AMD EPYC).", "r²SCAN+rVV10 single point of a slab in our DFT code (112 atoms): 182 s on 32 vCPUs (AMD EPYC).", "r²SCAN+rVV10 single point of a slab in our DFT code, 2 runs (60 atoms): 141 to 347 s each on 16 vCPUs (AMD EPYC, Intel Xeon).", "potentials and band edges of a bulk crystal in our DFT code, in r²SCAN+rVV10 (28 atoms): 9 s on 16 vCPUs (AMD EPYC).", "r²SCAN+rVV10 relaxation of a slab in our DFT code (60 atoms): 127 s on 16 vCPUs (AMD EPYC).", "search of a film's placings with the learned potential PET-MAD and D3 (172 atoms): 53 s on 16 vCPUs (Intel Xeon).", "r²SCAN+rVV10 relaxation of a slab in our DFT code (172 atoms): 237 s on 32 vCPUs (AMD EPYC).", "HSE06 band edges of Ca₂SiO₄, at listed points and over the zone, in our DFT code (28 atoms): 24 s on 16 vCPUs (Intel Xeon)."]}